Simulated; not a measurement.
{"series": "The ideal strength of hcp crystals in shear on (0 0 0 1) along [2 -1 -1 0]", "what_changes": "the crystal", "about": "These values are gathered from the members' own records, and the series may have further members that aren't given here. A pair of members is compared in the methods that have both. The methods disagree on it if two put it in opposite orders, each by more than any stated margin, and it's otherwise too close to tell if one is within that margin. Signs are counted likewise. A percentage is null where the mean size is within the margin. Agreement between methods doesn't show that they're right.", "quantities": [{"quantity": "the peak stress, in GPa", "methods_and_checks": ["The ideal strength is the first peak of the true stress against the engineering strain, along a path that keeps the cell's periodicity and the symmetry that the load leaves. It is an upper bound for a crystal with no defects, and real ones usually fail far below it. Each functional followed its own path in VASP 6.6.1 (a patched build). On the cases calculated so far, the main method missed its check against published measurements, most of them taken from abstracts or at second hand: a crystal's lowest limit in shear differed from the stress at an indenter's first pop-in by 38% (1.9 GPa) at the median of 22 crystals, and was the higher in 12, and the order was right in 83% of the pairs whose measurements differ by over 30%."], "members": [{"member": "hcp Be", "r2SCAN": 20.1, "PBEsol": 19.6, "RPBE": 18.7}, {"member": "hcp Ti", "note": "In r²SCAN this structure is unstable, or nearly so, even with no load: its lowest phonon is 0.85i THz at q = (0.667, -0.333, 0.5), and its stiffness's least eigenvalue 52 GPa. So the values are those of a crystal that may distort only as far as its cell and symmetry allow. Ti's strength depends on the smearing. In a test of one shear in PBEsol, raising that from 0.2 to 0.35 eV lowered the peak by 8%. Real hcp Ti is stable, but its calculated phonon at H is slightly imaginary. ", "r2SCAN": 6.21, "PBEsol": 5.11, "RPBE": 5.4}, {"member": "hcp Co", "note": "In PBEsol the path becomes unstable at very roughly 10.6% strain and 9.45 GPa, which is 90% of its highest stress, by a long elastic wave that runs along about (-0.5, 0, 0.9) in x, y and z and moves the atoms along (0, 1, 0). The tests place it only between 9.41 and 10.0 GPa. Beyond that the crystal would leave this path. It may fail there, or turn into a less symmetric form that carries more, which wasn't followed. r²SCAN wrongly puts hcp Co 33 meV an atom above fcc, and in it the basal planes gain about 4 meV an atom by pairing up, even with no load. Where the load's symmetry allows, its path falls into that form, so an early peak of its own is probably the functional's fault.", "PBEsol": 10.5, "r2SCAN": 6.2, "RPBE": 8.04}, {"member": "hcp Zr", "r2SCAN": 3.69, "PBEsol": 2.37, "RPBE": 3.13}, {"member": "hcp Ru", "note": "In r²SCAN the path becomes unstable at about 9.0% strain and 15.4 GPa, which is 78% of its highest stress, by a soft phonon at q = (0, 0.5, 0). Beyond that the crystal would leave this path. It may fail there, or turn into a less symmetric form that carries more, which wasn't followed.", "r2SCAN": 19.7, "PBEsol": 20.5, "RPBE": 17.6}, {"member": "hcp Hf", "r2SCAN": 6.85, "PBEsol": 5.6, "RPBE": 5.92}, {"member": "hcp Re", "note": "In r²SCAN this structure is unstable, or nearly so, even with no load: its lowest phonon is 0.86i THz at q = (0.667, -0.333, 0.5), and its stiffness's least eigenvalue 165 GPa. So the values are those of a crystal that may distort only as far as its cell and symmetry allow. The real crystal is stable. ", "r2SCAN": 17.0, "PBEsol": 18.2, "RPBE": 16.2}, {"member": "hcp Os", "note": "In r²SCAN the path becomes unstable at about 8.4% strain and 20.6 GPa, which is 75% of its highest stress, by a soft phonon at q = (0, 0.5, 0). Beyond that the crystal would leave this path. It may fail there, or turn into a less symmetric form that carries more, which wasn't followed.", "r2SCAN": 27.6, "PBEsol": 27.6, "RPBE": 24.7}], "agreement": {"margin": 0.2, "all methods": {"on_each_member's_sign": {"agree": 8, "disagree": 0}, "on_each_pair's_order": {"agree": 25, "disagree": 2, "too_close_to_tell": 1}}, "PBEsol against r2SCAN": {"on_each_member's_sign": {"agree": 8, "disagree": 0}, "on_each_pair's_order": {"agree": 25, "disagree": 2, "too_close_to_tell": 1}, "mean_difference": 0.266, "mean_absolute_difference_as_percent_of_the_mean_size": 9.8, "mean_absolute_difference_in_changes_between_members_as_percent_of_their_mean_size": 20.1}, "RPBE against r2SCAN": {"on_each_member's_sign": {"agree": 8, "disagree": 0}, "on_each_pair's_order": {"agree": 26, "disagree": 1, "too_close_to_tell": 1}, "mean_difference": -0.958, "mean_absolute_difference_as_percent_of_the_mean_size": 10.6, "mean_absolute_difference_in_changes_between_members_as_percent_of_their_mean_size": 14.9}}}, {"quantity": "the strain at the peak, in per cent", "methods_and_checks": ["The ideal strength is the first peak of the true stress against the engineering strain, along a path that keeps the cell's periodicity and the symmetry that the load leaves. It is an upper bound for a crystal with no defects, and real ones usually fail far below it. Each functional followed its own path in VASP 6.6.1 (a patched build). On the cases calculated so far, the main method missed its check against published measurements, most of them taken from abstracts or at second hand: a crystal's lowest limit in shear differed from the stress at an indenter's first pop-in by 38% (1.9 GPa) at the median of 22 crystals, and was the higher in 12, and the order was right in 83% of the pairs whose measurements differ by over 30%."], "members": [{"member": "hcp Be", "r2SCAN": 17.5, "PBEsol": 17.5, "RPBE": 17.5}, {"member": "hcp Ti", "note": "In r²SCAN this structure is unstable, or nearly so, even with no load: its lowest phonon is 0.85i THz at q = (0.667, -0.333, 0.5), and its stiffness's least eigenvalue 52 GPa. So the values are those of a crystal that may distort only as far as its cell and symmetry allow. Ti's strength depends on the smearing. In a test of one shear in PBEsol, raising that from 0.2 to 0.35 eV lowered the peak by 8%. Real hcp Ti is stable, but its calculated phonon at H is slightly imaginary. ", "r2SCAN": 17.5, "PBEsol": 17.5, "RPBE": 17.5}, {"member": "hcp Co", "note": "In PBEsol the path becomes unstable at very roughly 10.6% strain and 9.45 GPa, which is 90% of its highest stress, by a long elastic wave that runs along about (-0.5, 0, 0.9) in x, y and z and moves the atoms along (0, 1, 0). The tests place it only between 9.41 and 10.0 GPa. Beyond that the crystal would leave this path. It may fail there, or turn into a less symmetric form that carries more, which wasn't followed. r²SCAN wrongly puts hcp Co 33 meV an atom above fcc, and in it the basal planes gain about 4 meV an atom by pairing up, even with no load. Where the load's symmetry allows, its path falls into that form, so an early peak of its own is probably the functional's fault.", "PBEsol": 14.9, "r2SCAN": 10.5, "RPBE": 14.0}, {"member": "hcp Zr", "r2SCAN": 17.5, "PBEsol": 15.2, "RPBE": 16.1}, {"member": "hcp Ru", "note": "In r²SCAN the path becomes unstable at about 9.0% strain and 15.4 GPa, which is 78% of its highest stress, by a soft phonon at q = (0, 0.5, 0). Beyond that the crystal would leave this path. It may fail there, or turn into a less symmetric form that carries more, which wasn't followed.", "r2SCAN": 15.9, "PBEsol": 15.9, "RPBE": 15.8}, {"member": "hcp Hf", "r2SCAN": 17.5, "PBEsol": 17.5, "RPBE": 17.5}, {"member": "hcp Re", "note": "In r²SCAN this structure is unstable, or nearly so, even with no load: its lowest phonon is 0.86i THz at q = (0.667, -0.333, 0.5), and its stiffness's least eigenvalue 165 GPa. So the values are those of a crystal that may distort only as far as its cell and symmetry allow. The real crystal is stable. ", "r2SCAN": 13.0, "PBEsol": 14.0, "RPBE": 14.0}, {"member": "hcp Os", "note": "In r²SCAN the path becomes unstable at about 8.4% strain and 20.6 GPa, which is 75% of its highest stress, by a soft phonon at q = (0, 0.5, 0). Beyond that the crystal would leave this path. It may fail there, or turn into a less symmetric form that carries more, which wasn't followed.", "r2SCAN": 15.6, "PBEsol": 15.4, "RPBE": 15.4}], "agreement": {"margin": 2.0, "all methods": {"on_each_member's_sign": {"agree": 8, "disagree": 0}, "on_each_pair's_order": {"agree": 6, "disagree": 0, "too_close_to_tell": 22}}, "PBEsol against r2SCAN": {"on_each_member's_sign": {"agree": 8, "disagree": 0}, "on_each_pair's_order": {"agree": 6, "disagree": 0, "too_close_to_tell": 22}, "mean_difference": 0.363, "mean_absolute_difference_as_percent_of_the_mean_size": 6.3, "mean_absolute_difference_in_changes_between_members_as_percent_of_their_mean_size": 67.1}, "RPBE against r2SCAN": {"on_each_member's_sign": {"agree": 8, "disagree": 0}, "on_each_pair's_order": {"agree": 8, "disagree": 0, "too_close_to_tell": 20}, "mean_difference": 0.35, "mean_absolute_difference_as_percent_of_the_mean_size": 5.0, "mean_absolute_difference_in_changes_between_members_as_percent_of_their_mean_size": 51.5}}}]}